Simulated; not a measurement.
{"formula": "Ta2Ru5B2P", "space_group": "P4/mbm", "property": "plasma frequency and Fermi velocity", "method": {"name": "r²SCAN", "program": "The DFT code and BoltzTraP2 26.3.1", "known_error": "In our tests on 28 metals, its plasma frequencies missed the measured ones by 13% in the median and were mostly too high, most of all in the magnets Fe and FeSn, at 1.7 and 2.6 times the measured."}, "notes": ["BoltzTraP2 interpolated the bands from 102 irreducible k-points. The sums over the Fermi surface are at 300 K, without spin–orbit coupling. The plasma frequency is Drude's, unscreened. All electrons are taken to have one mean free path λ, which isn't calculated. Correlations that make electrons heavier are left out."], "values": {"plasma_frequency_eV": 3.34, "rms_fermi_velocity_1e5_m_per_s": 4.92, "resistivity_times_mean_free_path_1e-16_ohm_m2": 23.1, "lowest_plasma_frequency_eV": 2.02, "highest_plasma_frequency_eV": 5.02, "resistivity_times_mean_free_path_along_best_axis_1e-16_ohm_m2": 10.9, "resistivity_times_mean_free_path_along_worst_axis_1e-16_ohm_m2": 53.0}, "structure": {"cell": {"a": 9.199, "c": 2.923}, "sites": [["Ta", "4g", 0.176, 0.676, 0], ["Ru", "2c", 0, 0.5, 0.5], ["Ru", "8j", 0.0668, 0.2083, 0.5], ["B", "4g", 0.3751, 0.8751, 0], ["P", "2a", 0, 0, 0]], "relaxed_in": "r²SCAN", "starting_structure": "a guess, made by putting other elements into another crystal's structure, and relaxing or resizing it with learned potentials"}, "ground_state": {"method": "r²SCAN", "program": "dft", "energy_above_hull_meV_per_atom": 0, "magnetic_order": "none"}, "notes_on_the_results": {"notes": ["The plasma frequency is 2.02 eV in the ab plane and 5.02 along c, with a root mean square of 3.34. On their own k-mesh, these sums have 0.22 states per eV and atom at the Fermi level.", "The resistivity times λ is 53.0 × 10⁻¹⁶ Ω m² in the ab plane and 10.9 along c, with a harmonic mean of 23.1."]}, "run_times": {"this_property": ["r²SCAN single point with band energies, 3 runs (20 atoms, 162 k-points): from 12 s (bands at 45 k-points) to 35 s (bands at 320 k-points) on 16 vCPUs (AMD EPYC), summing to 59 s.", "BoltzTraP2, band interpolation and Boltzmann transport, 2 runs (20 atoms): 3 s (10 bands, 45 irreducible k-points) and 3 s (11 bands, 102 irreducible k-points) on 4 vCPUs (Intel Xeon).", "Together these used 16 vCPU-minutes."]}}